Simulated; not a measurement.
{"formula": "Lu3AgO6", "space_group": "P-1", "property": "effective masses", "method": {"name": "r²SCAN without spin–orbit coupling or phonons, as the bare bands' conductivity masses, averaged over each edge's carriers at 300 K", "program": "The DFT code and BoltzTraP2 26.3.1", "known_error": "We have no test on the edges of a gap that may lie between d levels, whose masses depend strongly on the functional."}, "notes": ["A carrier's mass is the harmonic mean over directions.", "The distance to the next band is the least at one k-point, among the states within 0.1 eV of the edge.", "r²SCAN puts lutetium's filled 4f level too high, so it may form the valence top here or mix into it, where a real crystal's doesn't.", "Values are capped at 50 mₑ. A heavier mass is only rough, and the interpolation's noise can make it far too light.", "Coordinates of k are in the reciprocal axes of the conventional cell.", "The remaining notes are on the crystal's structure and ground state.", "In our tests on oxides and fluorides of Cu or Ag that is beyond divalent, the gap in r²SCAN was typically 45 to 65% narrower than HSE06's, which may itself be too wide."], "caution": "Some of these results are doubtful; see the notes after them.", "values": {"electron_mass_mₑ": 1.5, "electron_masses_by_direction_mₑ": {"at 17° from the normal to the ac plane": 0.86, "at 20° from c": 1.5, "at 13° from the normal to the bc plane": 6.5}, "electron_density_of_states_mass_mₑ": 1.9, "effective_density_of_conduction_states_at_300_K_per_cm3": 6.6e+19, "conduction_bottom_at": "zone-boundary point k = (0, 0.5, 0)", "distance_to_the_next_conduction_band_eV": 4.48, "hole_mass_mₑ": 1.8, "hole_masses_by_direction_mₑ": {"at 3° from b": 0.66, "at 4° from a": 6.2, "normal to the ab plane": "over 50"}, "hole_density_of_states_mass_mₑ": 4.4, "effective_density_of_valence_states_at_300_K_per_cm3": 2.3e+20, "valence_top_at": "Γ", "distance_to_the_next_valence_band_eV": 0.27}, "structure": {"cell": {"a": 3.455, "b": 5.457, "c": 6.955, "alpha": 89.39, "beta": 77.22, "gamma": 88.67}, "sites": [["Ag", "1a", 0, 0, 0], ["Lu", "1b", 0, 0, 0.5], ["Lu", "2i", 0.3851, 0.5326, 0.7635], ["O", "2i", 0.1313, 0.1971, 0.2163], ["O", "2i", 0.1709, 0.6776, 0.1027], ["O", "2i", 0.474, 0.2567, 0.534]], "relaxed_in": "r²SCAN", "starting_structure": "a guess, made by putting other elements into another crystal's structure, and relaxing or resizing it with learned potentials"}, "ground_state": {"method": "r²SCAN", "program": "dft", "energy_above_hull_meV_per_atom": 0, "magnetic_order": "none"}, "notes_on_the_results": {"notes": ["Holes, whose edge lies at Γ: 0.66 mₑ at 3° from b, 6.22 at 4° from a and 110 normal to the ab plane, with a harmonic mean of 1.78. Their density-of-states mass, with all bands and valleys, is 4.43 mₑ. At the edge's own wavevector, the next band lies 0.35 eV lower. Among the states within 0.1 eV of the edge, that vertical distance falls to about 0.27 eV.", "The gap of these bands, 1.00 eV, is well under HSE06's with spin–orbit coupling, 2.11, so their edges may be other states than the real ones, or have other shapes."]}, "run_times": {"this_property": ["r²SCAN single point with band energies, 5 runs (10 atoms, 84 k-points): from 7 s to 14 s (both of those: bands at 320 k-points) on 16 vCPUs, summing to 52 s.", "BoltzTraP2, band interpolation and Boltzmann transport (10 atoms, 4 bands, 741 irreducible k-points): 14 s on 4 vCPUs (AMD EPYC).", "Together these used 15 vCPU-minutes."]}}